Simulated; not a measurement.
{"title": "Diffusion of Br through CoAl, as an interstitial", "series": ["Br in intermetallic compounds, between the sites", "Light impurities in CoAl, between the sites"], "method": "Plane-wave PAW DFT in VASP 6.6.1, in a neutral periodic cell of the ideal crystal, of fixed size, with no spin–orbit coupling. The supercells have no spin, though PBEsol tested the guest's main structures for a moment. The learned potentials PET-MAD-S 1.6 and PET-OMat-S 1.0 proposed structures and shaped the optimiser's steps, and give none of the values. r²SCAN relaxed them with quicker settings: a coarse 2×2×2 k-mesh, a smearing of 0.2 eV, a cutoff of 400 eV, and softer PAW datasets, some with fewer semicore shells. Those also gave the guest's force constants, by central differences with the host held still. Its final energies are single points at 500 eV, with the recommended or harder datasets, on a 5×5×5 mesh in the coarse mesh's density (Harris's energy), extrapolated from a smearing of 0.1 eV to none. For those each structure was given any symmetry that it had within 0.1 Å, and stretched to those datasets' lattice, which was relaxed at 800 eV. r²SCAN+rVV10, PBEsol and RPBE gave single points at those structures on the coarse mesh, stretched to each one's own lattice (for r²SCAN+rVV10 only to first order, by the pressure), and take r²SCAN's correction for the mesh and its force constants. Each relaxed its own gases and elements.", "search": "Between them the potentials found 11 forms and tried 95 paths. r²SCAN's runs on those that could matter numbered 7 for single points, 2 for relaxations and 1 for searches for saddles. Each new saddle that converged was followed down to its ends. Twenty random cases were searched again, harder and from another seed but with the same potentials. They gave no path that was over 0.02 eV (1%) lower. The guest may push out a host atom that stays near, but the crystal has no other defect. In a real film, grain boundaries are often much faster than the lattice.", "definitions": "A migration barrier is the highest saddle of the lowest path found on which the guest can travel without end in those directions, over its lowest form. Directions are on the conventional cell's three axes. The diffusivity is a lone interstitial's, from harmonic transition-state theory for each hop found, summed over the crystal's network of them. It counts only the guest's own vibrations, and leaves out the host's, tunnelling, recrossing, expansion, melting and changes of phase. The theory fails where a barrier is under a few kT, and an error of 0.1 eV is 0.75 decades at 400 °C. The activation energy and D₀ are those of the tangent to ln D against 1/kT. The permeability is the interstitials' steady flux times a film's thickness, with 1 bar of each named gas on one side and no guest on the other. It assumes a dilute solution, surfaces in equilibrium with the gases, and that no compound of the guest forms, so under a reactive gas it's only a coefficient, to be scaled down to the guest's real activity. A relaxation volume is the defect's swelling of the crystal at a fixed shape: the rise in the cell's pressure times its volume, over the bulk modulus for an even scaling of the perfect crystal. A free crystal's can differ much where the crystal is anisotropic or its atoms shift under pressure, and a small one even in sign. The strain energy is roughly what the even swelling would release, and hasn't been taken off.", "known_errors": "We found no sound measurement for this sort of guest and host, so these values are unchecked. In tests, a still finer mesh moved barriers by up to 0.04 eV (3%) in eight cases, harder datasets at 600 eV by up to 0.01 eV (1%) in six, and a self-consistent density by as much in five. The fine mesh's own correction can be 0.2 eV (about 10%), so the path that the coarse one chose may not be quite the lowest. The cell's size wasn't tested. Relaxation volumes come from the coarse mesh, and were up to 12% off for five interstitials, and probably about 20% for copper's vacancy, though one doubtful test gave 50%. A hop that seemed to lie well under the highest had only one single point, which can miss its top.", "doubts": ["In tests with spin in another program, r²SCAN gave this crystal moments, alone or around a vacancy, which are probably an error of that functional. These runs leave them out.", "Some of these results are doubtful; see the notes after them."], "host": {"name": "CoAl", "structure": "CsCl type", "space_group": "Pm-3m (221)", "r²SCAN lattice constants, Å": [2.822, 2.822, 2.822], "r²SCAN bulk modulus, under a uniform stretch with no relaxation, GPa": 198, "supercell": "108 sites, about 12 Å or more from their images", "formation energy, eV per atom": {"r²SCAN": -0.57, "r²SCAN+rVV10": -0.56, "PBEsol": -0.63, "RPBE": -0.58}, "r²SCAN mean Bader charges, e": {"Co": -2.05, "Al": 2.05}}, "traps": "In r²SCAN, the Al vacancy binds this guest by 7.58 eV. In r²SCAN, the Co vacancy binds this guest by 5.39 eV. With vacancies in equilibrium, r²SCAN has at most about 10^-33 of the guests as interstitials at 400 °C. So a measured diffusivity would be that much lower, unless the guest moves faster with vacancies, which wasn't calculated. Such traps lower the effective diffusivity, but not the steady permeation by interstitials.", "values": {"migration barrier in all three dimensions, eV": {"static": {"r²SCAN": 0.49, "r²SCAN+rVV10": 0.5, "PBEsol": 0.49, "RPBE": 0.43}, "with zero-point energies": {"r²SCAN": 0.48, "r²SCAN+rVV10": 0.49, "PBEsol": 0.48, "RPBE": 0.42}}, "agreement": "r²SCAN, r²SCAN+rVV10, PBEsol and RPBE put the lowest static barrier from 0.43 to 0.50 eV, a spread of 14% of r²SCAN's value.", "diffusivity": {"log₁₀ D, with D in m²/s": {"100 °C": {"r²SCAN": -13.8, "r²SCAN+rVV10": -13.8, "PBEsol": -13.7, "RPBE": -12.9}, "400 °C": {"r²SCAN": -10.8, "r²SCAN+rVV10": -10.8, "PBEsol": -10.8, "RPBE": -10.3}, "800 °C": {"r²SCAN": -9.4, "r²SCAN+rVV10": -9.4, "PBEsol": -9.4, "RPBE": -9.1}}, "activation energy at 400 °C, eV": {"r²SCAN": 0.49, "r²SCAN+rVV10": 0.5, "PBEsol": 0.49, "RPBE": 0.43}, "log₁₀ D₀ at 400 °C, with D₀ in m²/s": {"r²SCAN": -7.1, "r²SCAN+rVV10": -7.1, "PBEsol": -7.1, "RPBE": -7.1}}, "log₁₀ of the permeability, in atoms m⁻¹ s⁻¹": {"under Br₂": {"100 °C": {"r²SCAN": -132.0, "r²SCAN+rVV10": -130.4, "PBEsol": -114.5, "RPBE": -116.9}, "400 °C": {"r²SCAN": -65.4, "r²SCAN+rVV10": -64.5, "PBEsol": -55.7, "RPBE": -57.1}, "800 °C": {"r²SCAN": -34.5, "r²SCAN+rVV10": -34.0, "PBEsol": -28.4, "RPBE": -29.3}}, "under HBr and H₂": {"100 °C": {"r²SCAN": -139.7, "r²SCAN+rVV10": -138.0, "PBEsol": -122.0, "RPBE": -123.7}, "400 °C": {"r²SCAN": -69.9, "r²SCAN+rVV10": -69.0, "PBEsol": -60.1, "RPBE": -61.1}, "800 °C": {"r²SCAN": -37.5, "r²SCAN+rVV10": -36.9, "PBEsol": -31.3, "RPBE": -31.9}}}}, "the lowest form, in r²SCAN": {"form": "The guest lies 1.51 Å from the nearest site, which is one of Al.", "guest's nearest atoms' distances, Å": {"Co": [2.09, 2.09, 2.44, 2.44], "Al": [2.15, 2.15]}, "guest's Bader charge, e": -1.09, "guest's Bader volume, Å³": 16.1, "quanta of the guest's vibrations, meV": [30, 37, 40], "relaxation volume, Å³": 32.1, "strain energy of the fixed cell, eV": 0.53, "atoms around the guest (x y z from it, Å)": "Co -1.01 0.00 1.83; Co -1.01 0.00 -1.83; Al 0.73 2.02 0.00; Al 0.73 -2.02 0.00; Co 1.97 0.00 -1.43; Co 1.97 0.00 1.43; Al -2.32 -1.43 0.00; Al -2.32 1.43 0.00; Al 0.55 -1.46 2.87; Al 0.55 1.46 -2.87; Al 0.55 -1.46 -2.87; Al 0.55 1.46 2.87; Co -0.89 -2.86 -1.45; Co -0.89 -2.86 1.45; Co -0.89 2.86 -1.45; Co -0.89 2.86 1.45"}, "the highest saddle for travel in all three dimensions, in r²SCAN": {"on a hop in which": "the guest moves 1.24 Å", "form": "The guest lies 1.39 Å from the nearest site, which is one of Al. Site with no atom of its own within 0.7 Å: Al (1.4 Å from the guest). An atom of Al (2.1 Å from the guest) lies off the sites, or shares one.", "guest's nearest atoms' distances, Å": {"Co": [2.05, 2.05], "Al": [2.11, 2.36, 2.36]}, "guest's Bader charge, e": -1.17, "guest's Bader volume, Å³": 16.6, "quanta of the guest's vibrations across the path, meV": [39, 44], "relaxation volume, Å³": 33.0, "strain energy of the fixed cell, eV": 0.56, "atoms around the guest (x y z from it, Å)": "Co -0.52 -0.52 1.92; Co -0.52 -0.52 -1.92; Al 1.49 1.49 0.00; Al 1.09 -2.09 0.00; Al -2.09 1.09 0.00; Al -1.89 -1.89 0.00; Co 2.41 -0.42 -1.44; Co -0.42 2.41 -1.44; Co 2.41 -0.42 1.44; Co -0.42 2.41 1.44; Al 1.02 1.02 -2.89; Al 1.02 1.02 2.89"}, "path": {"about": "These hops can be repeated without end, with any steps between forms that differ by under 0.35 Å, which are taken to have no barrier and aren't listed. Energies here are r²SCAN's with the quicker settings, which can be 0.1 eV or more off, over form A, which is the lowest. A form with no energy wasn't fully relaxed in DFT, and its shape may be a learned potential's.", "forms": {"A": {"energy, eV": 0.0, "form": "The guest lies 1.51 Å from the nearest site, which is one of Al.", "guest's nearest atoms' distances, Å": {"Co": [2.09, 2.09, 2.44, 2.44], "Al": [2.15, 2.15]}}, "B": {"energy, eV": null, "form": "The guest lies 1.48 Å from the nearest site, which is one of Co.", "guest's nearest atoms' distances, Å": {"Co": [2.06, 2.24, 2.25, 2.58], "Al": [2.14, 2.14]}}}, "hops": [{"from": "A", "to": "B", "top, eV": null, "note": "No saddle was shown to join these forms. The path is a learned potential's or a straight one, which DFT checked only by single points."}, {"from": "B", "to": "A", "top, eV": null, "note": "No saddle was shown to join these forms. The path is a learned potential's or a straight one, which DFT checked only by single points."}, {"from": "A", "to": "A", "in which": "the guest moves 1.24 Å", "top, eV": 0.52}]}, "notes_on_the_results": {"doubts": ["The fixed cell holds 0.53 eV of strain with the lowest interstitial, and in a larger one its energy would probably be lower by half of that or more.", "The fixed cell holds 0.56 eV of strain with the highest saddle, and in a larger one its energy would probably be lower by half of that or more."]}, "run_times": ["a perfect crystal, relaxed in r²SCAN in VASP, 4 runs (1 to 2 atoms): 50 to 189 s each on 32 vCPUs (AMD EPYC, Intel Xeon).", "a perfect crystal, relaxed in PBEsol in VASP, 3 runs (1 to 2 atoms): 21 to 140 s each on 32 vCPUs (AMD EPYC).", "a perfect crystal, relaxed in RPBE in VASP, 3 runs (1 to 2 atoms): 27 to 172 s each on 32 vCPUs (AMD EPYC).", "a perfect crystal, relaxed in r²SCAN+rVV10 in VASP, 3 runs (1 to 2 atoms): 52 to 237 s each on 32 vCPUs (AMD EPYC).", "a reference gas, relaxed in r²SCAN in VASP, with its vibrations, 3 runs (2 atoms): 171 to 225 s each on 16 vCPUs (AMD EPYC).", "a reference gas, relaxed in PBEsol in VASP, with its vibrations, 3 runs (2 atoms): 78 to 195 s each on 16 vCPUs (AMD EPYC).", "a reference gas, relaxed in RPBE in VASP, with its vibrations, 3 runs (2 atoms): 80 to 177 s each on 16 vCPUs (AMD EPYC).", "a reference gas, relaxed in r²SCAN+rVV10 in VASP, with its vibrations, 3 runs (2 atoms): 389 to 766 s each on 16 vCPUs (AMD EPYC).", "single points in r²SCAN and r²SCAN+rVV10 in VASP, with Bader charges by critic2, and r²SCAN's levels on the fine mesh, 3 runs (108 to 109 atoms): 1,360 to 3,915 s each on 32 vCPUs (AMD EPYC, Intel Xeon).", "a PBEsol single point in VASP, on the coarse mesh, 3 runs (108 to 109 atoms): 536 to 696 s each on 16 vCPUs (AMD EPYC, Intel Xeon).", "a RPBE single point in VASP, on the coarse mesh, 3 runs (108 to 109 atoms): 557 to 956 s each on 16 vCPUs (AMD EPYC, Intel Xeon).", "a search for forms and paths with the learned potential PET-MAD-S 1.6, which only proposes structures (109 atoms): 697 s on 8 vCPUs (Intel Xeon).", "a search for forms and paths with the learned potential PET-OMat-S 1.0, which only proposes structures (109 atoms): 515 s on 8 vCPUs (AMD EPYC).", "the choice of the next runs, with any further paths from the learned potential PET-MAD-S 1.6, 3 runs: 2 to 3 s each on 4 vCPUs (AMD EPYC).", "a r²SCAN single point in VASP, to screen a proposed structure, 7 runs (109 atoms): 656 to 1,400 s each on 16 vCPUs (AMD EPYC, Intel Xeon).", "a r²SCAN relaxation in VASP, with the guest's force constants, 2 runs (109 atoms): 2,500 to 5,729 s each on 32 vCPUs (AMD EPYC, Intel Xeon).", "a r²SCAN search for a saddle in VASP, with the guest's force constants and a descent to its ends (109 atoms): 6,444 s on 32 vCPUs (AMD EPYC).", "PBEsol single points in VASP, with and without spin, 2 runs (109 atoms): 1,711 to 4,718 s each on 16 vCPUs (AMD EPYC)."]}